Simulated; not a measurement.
{"solid": "MoB", "about": "A crystal that was tested as a rival to conductors in their atomic layer deposition. It may be unstable, or no solid at these temperatures. It was relaxed from 2 structures of databases, of which the lowest goes on, with no shaking. No other forms were searched, so this needn't be the lowest or the usual one.", "method": "Plane-wave PAW DFT, with no Hubbard U or spin–orbit coupling. rev-vdW-DF2 made the structures, and the other functionals are single points on those. Each energy had a search for lower electronic states, and is extrapolated to no smearing. optB88-vdW is close kin to rev-vdW-DF2, so their agreement shows little, and RPBE has no dispersion, which leaves layered and molecular crystals strained or unbound. Every functional's thermal terms come from rev-vdW-DF2's harmonic phonons (by phonopy), at a fixed volume, with no electronic, magnetic or configurational entropy. Melting, sublimation and other changes of phase are ignored.", "lab_check": "This sort of solid hasn't been checked against measurements here.", "formation_in_eV_an_atom": {"from": "solid Mo and α-boron", "static_energy": {"rev-vdW-DF2": -0.506, "r²SCAN+rVV10": -0.539, "optB88-vdW": -0.45, "RPBE": -0.509}, "agreement_on_that": "The methods agree on the sign, and range over 0.09 eV an atom, or 18% of their mean.", "enthalpy_at_298_K": {"rev-vdW-DF2": -0.517, "r²SCAN+rVV10": -0.549, "optB88-vdW": -0.461, "RPBE": -0.52}, "free_energy_at_200_°C": {"rev-vdW-DF2": -0.516, "r²SCAN+rVV10": -0.548, "optB88-vdW": -0.46, "RPBE": -0.519}, "free_energy_at_300_°C": {"rev-vdW-DF2": -0.516, "r²SCAN+rVV10": -0.549, "optB88-vdW": -0.46, "RPBE": -0.52}, "free_energy_at_400_°C": {"rev-vdW-DF2": -0.517, "r²SCAN+rVV10": -0.549, "optB88-vdW": -0.461, "RPBE": -0.52}}, "in_rev-vdW-DF2": {"space_group": "I4_1/amd (141)", "volume_in_Å³_an_atom": 10.32, "shortest_distances_in_Å": {"B–B": 1.868, "B–Mo": 2.317, "Mo–Mo": 2.846}, "structure": {"cell": {"a_Å": 3.119, "b_Å": 3.119, "c_Å": 8.771, "alpha": 100.241, "beta": 79.759, "gamma": 90.0}, "fractional_positions": "B 0.5947 0.9053 0.8106; B 0.8447 0.1553 0.3106; B 0.1553 0.8447 0.6894; B 0.9053 0.5947 0.1894; Mo 0.4470 0.0530 0.1059; Mo 0.6970 0.3030 0.6059; Mo 0.3030 0.6970 0.3941; Mo 0.0530 0.4470 0.8941"}, "other_forms": [{"space_group": "Cmcm (63)", "higher_by_eV_an_atom": 0.011}], "phonons": {"atoms_in_the_supercell": 64, "highest_in_cm⁻¹_with_no_LO–TO_splitting": 676, "zero_point_energy_in_eV_an_atom": 0.071, "entropy_at_298_K_in_J/K_a_mole_of_formula_units": 33.6}}, "run_times": ["rev-vdW-DF2 relaxation of a crystal, 2 runs (4 to 8 atoms): 8 s each on 16 vCPUs (AMD EPYC).", "rev-vdW-DF2 single point, with a search for lower electronic states, 2 runs (4 to 8 atoms): 12 to 21 s each on 16 vCPUs (AMD EPYC).", "r²SCAN+rVV10 single point, with a search for lower electronic states (8 atoms): 36 s on 16 vCPUs (AMD EPYC).", "optB88-vdW single point, with a search for lower electronic states (8 atoms): 19 s on 16 vCPUs (AMD EPYC).", "RPBE single point, with a search for lower electronic states (8 atoms): 17 s on 16 vCPUs (AMD EPYC).", "rev-vdW-DF2 forces for phonopy's finite displacements, in the DFT code (64 atoms): 210 s on 16 vCPUs (AMD EPYC)."]}